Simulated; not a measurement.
{"material": "amorphous Ge₉Sb₈Te₇₀.₅Se₁₂.₄", "family": "chalcogenide glasses", "design": {"Ge": 9, "As": 0, "Sb": 8, "Si": 0, "Ga": 0, "chalcogens": {"Te": 85, "Se": 15}}, "nominal_atomic_percent": {"Ge": 9, "Sb": 8, "Te": 70.55, "Se": 12.45}, "method": "One small cell of this glass, which a learned potential quenched from the melt. r²SCAN-D3 in the DFT code relaxed the atoms without spin, in a cell whose volume the potential had set, and HSE06 was run on the result. A gap lies between a cell's highest filled and lowest empty levels at Γ. The gap without tail states leaves about four orbitals per hundred atoms out of each band. The formation energy is from the elements' crystals, with no correction. The quench is many orders of magnitude faster than any real melt's, and the glass has no hydrogen or pores, so a deposited film may be denser or lighter. This composition may crystallise or unmix when it is really melted. In tests r²SCAN-D3 lowered the potential's resting cells by 20 to 75 meV/atom, so the potential's structures are approximate.", "check_against_measurements": "None of these values has been checked against measurements.", "atoms_in_the_cell": {"Ge": 7, "Sb": 6, "Se": 10, "Te": 55}, "shows_crystalline_order": false, "formation_energy_ev_per_atom": 0.023, "r2scan_gap_ev": 0.586, "r2scan_gap_without_tail_states_ev": 1.049, "hse06_gap_ev": 0.92, "hse06_gap_without_tail_states_ev": 1.422, "relaxation": {"converged": true, "steps": 22, "energy_change_ev": -2.898, "largest_force_left_ev_per_angstrom": 0.037}, "structure_from_the_learned_potential": {"cubic_cell_side_angstrom": 13.974, "positions_angstrom": {"Ge": [[13.181, 8.376, 4.804], [7.689, 7.12, 6.67], [3.831, 3.252, 10.94], [0.781, 9.201, 2.233], [2.174, 12.598, 6.338], [13.307, 5.804, 7.136], [12.447, 2.731, 11.864]], "Sb": [[5.123, 10.301, 7.491], [6.229, 3.762, 7.712], [4.042, 11.317, 0.829], [1.191, 2.619, 8.762], [0.233, 4.732, 3.592], [1.111, 0.678, 3.737]], "Se": [[12.044, 6.259, 5.112], [4.006, 2.5, 13.208], [1.539, 11.369, 1.588], [8.468, 5.052, 7.481], [3.984, 11.351, 5.407], [12.411, 9.133, 2.691], [0.256, 12.428, 4.951], [1.545, 8.408, 4.36], [1.537, 12.179, 8.598], [3.528, 1.489, 9.423]], "Te": [[12.273, 4.678, 1.397], [2.934, 1.074, 5.9], [7.612, 1.295, 7.814], [8.56, 3.162, 3.496], [7.772, 10.983, 6.406], [4.553, 4.077, 3.98], [1.814, 5.135, 6.443], [13.179, 2.439, 4.884], [8.968, 7.563, 4.442], [9.736, 11.558, 1.727], [7.652, 8.811, 0.758], [2.496, 3.456, 2.245], [12.424, 8.479, 12.763], [12.054, 3.653, 7.99], [3.857, 7.489, 1.456], [13.683, 0.859, 10.503], [8.909, 5.197, 13.077], [6.59, 13.25, 3.724], [5.167, 8.202, 11.445], [9.721, 6.928, 1.061], [3.289, 12.534, 12.349], [1.728, 4.848, 10.639], [8.442, 0.709, 2.187], [11.384, 12.437, 11.647], [12.345, 12.27, 1.049], [6.533, 8.34, 3.317], [5.103, 7.333, 6.103], [11.445, 4.697, 10.471], [1.27, 7.528, 0.313], [10.546, 1.643, 13.29], [8.552, 7.111, 10.993], [10.252, 0.06, 5.236], [6.522, 4.312, 2.029], [7.287, 11.233, 10.882], [8.423, 9.021, 8.311], [12.45, 9.786, 6.846], [10.506, 12.03, 9.002], [2.2, 9.67, 8.555], [12.842, 7.79, 8.753], [6.892, 1.303, 11.995], [10.566, 11.414, 4.434], [9.83, 9.412, 11.928], [0.183, 3.95, 13.448], [13.602, 10.622, 11.487], [9.019, 1.498, 10.221], [6.125, 4.397, 10.486], [4.486, 13.862, 2.045], [2.071, 0.805, 13.396], [12.34, 1.015, 1.422], [3.43, 6.341, 8.423], [11.813, 13.971, 7.562], [2.479, 9.067, 11.332], [7.515, 12.82, 13.182], [5.378, 12.553, 9.322], [4.919, 6.094, 13.253]]}}, "structure_relaxed_by_dft": {"cubic_cell_side_angstrom": 13.974, "positions_angstrom": {"Ge": [[13.225, 8.308, 4.707], [7.552, 6.887, 6.494], [3.706, 3.334, 10.933], [1.208, 9.004, 2.305], [2.281, 12.395, 6.502], [13.011, 5.581, 6.957], [12.231, 2.942, 11.788]], "Sb": [[5.12, 9.877, 7.809], [5.92, 3.535, 7.628], [4.216, 11.548, 0.55], [1.063, 2.287, 8.687], [0.354, 4.846, 3.296], [1.342, 0.507, 3.834]], "Se": [[12.031, 6.182, 4.853], [3.918, 2.906, 13.235], [2.16, 11.16, 2.181], [8.194, 4.706, 7.19], [4.016, 10.977, 5.702], [12.796, 9.151, 2.532], [0.392, 12.296, 5.105], [1.627, 8.093, 4.518], [1.681, 11.894, 8.76], [3.453, 1.47, 9.523]], "Te": [[12.133, 5.004, 1.401], [3.104, 0.856, 6.072], [7.149, 0.969, 7.677], [8.301, 3.154, 3.517], [7.705, 10.82, 6.891], [4.268, 4.502, 4.102], [1.522, 4.636, 6.328], [13.342, 2.539, 4.748], [8.752, 7.278, 4.179], [10.781, 11.831, 1.418], [8.207, 9.562, 0.865], [2.481, 3.145, 2.379], [12.655, 8.355, 12.21], [11.826, 3.389, 7.76], [4.408, 7.654, 1.694], [13.447, 0.947, 10.629], [9.102, 5.493, 13.376], [6.426, 13.157, 3.678], [4.887, 9.226, 11.718], [10.128, 7.526, 1.009], [2.975, 12.985, 12.397], [1.513, 4.692, 10.321], [8.395, 0.608, 2.401], [11.407, 12.285, 11.863], [13.241, 13.19, 1.459], [6.78, 8.995, 3.225], [5.046, 7.217, 5.867], [10.954, 4.522, 10.116], [1.739, 7.27, 0.488], [10.502, 1.814, 13.381], [8.49, 7.068, 11.138], [10.035, 13.738, 5.432], [6.342, 4.57, 2.269], [7.358, 11.469, 10.599], [8.573, 8.564, 8.196], [12.558, 9.732, 6.802], [10.923, 11.582, 9.169], [2.055, 9.188, 8.492], [12.504, 7.521, 8.582], [6.862, 1.336, 11.894], [10.55, 11.322, 4.14], [10.055, 9.422, 11.652], [13.749, 4.661, 13.116], [13.838, 10.887, 12.049], [8.722, 1.216, 9.893], [5.987, 4.425, 10.33], [4.358, 13.971, 2.026], [1.949, 1.26, 13.653], [12.129, 1.749, 1.645], [3.174, 6.201, 8.017], [11.768, 13.77, 7.598], [2.128, 8.521, 11.311], [7.293, 12.749, 13.023], [4.675, 11.942, 9.773], [5.607, 7.027, 13.296]]}}, "run_times": ["a learned potential's quench at 0.5 K/ps in LAMMPS, 4 melts to a run, 4 runs (400 to 401 atoms): 3,901 to 4,018 s each on 4 vCPUs (AMD EPYC).", "a learned potential's quench of 6 small cells in LAMMPS (79 atoms): 142 s on 4 vCPUs (AMD EPYC).", "r²SCAN-D3 relaxation, 6 runs (78 to 80 atoms): 228 to 832 s each on 16 vCPUs (AMD EPYC, Intel Xeon).", "r²SCAN-D3 single point, 6 runs (78 to 80 atoms): 8 to 12 s each on 16 vCPUs (AMD EPYC).", "HSE06 single point, 6 runs (78 to 80 atoms): 27 to 66 s each on 16 vCPUs (AMD EPYC, Intel Xeon)."]}